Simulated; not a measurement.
{"formula": "Fr2GeB4O9", "space_group": "C2", "property": "relaxed structure and formation energy", "method": {"name": "r²SCAN", "program": "dft", "known_error": "On oxides and halides in our tests, it missed measured formation enthalpies by 0.07 eV per atom and volumes by 1% on average."}, "notes": ["The values with spin–orbit coupling rest on a further run, with no atom moved. All the others leave it out.", "The hull is built from a list of measured and predicted phases of these elements, in the same method. Most of those were relaxed by a learned potential and then loosely by DFT, which in a few left the potential's cell as it was.", "A label such as Fr1 counts that element's sites, in the structure's order.", "Our list of phases has no other structure of this formula, so none was compared.", "Nearly all the compounds of Fr from which the hull is built are copies of like elements' compounds, so a missing competing phase is likelier than usual.", "Francium has no stable isotope, so this crystal is radioactive.", "The gap in r²SCAN is typically 20 to 30% too narrow, by our tests."], "values": {"formation_energy_eV_per_atom": -2.417, "energy_above_hull_meV_per_atom": 0, "band_gap_eV": 4.73, "gap_is_direct": true, "least_direct_gap_eV": 4.73, "density_g_per_cm3": 4.92, "volume_Å3_per_atom": 14.9, "magnetic_order": "none", "formation_energy_with_spin_orbit_eV_per_atom": -2.417, "band_gap_with_spin_orbit_eV": 4.72, "least_direct_gap_with_spin_orbit_eV": 4.73, "dimensions_of_bonding": 3, "is_polar": true, "nearest_neighbours_Å": {"B–O": 1.36, "Ge–O": 1.74, "Fr–O": 3.11}, "neighbours": {"Fr1": "12 O at 3.14 to 3.87 Å [2 more O at 4.04 Å]", "Fr2": "9 O at 3.11 to 3.36 Å [2 more O at 4.10 Å]", "Ge": "4 O (2 at 1.74 and 2 at 1.76 Å) [GeO₄ tetrahedron, angles 106 to 121°]", "B1": "4 O at 1.44 to 1.52 Å", "B2": "3 O (1 at 1.36, 1 at 1.37 and 1 at 1.39 Å)", "O1": "2 B at 1.44 Å (111° apart) and 3 Fr (1 at 3.23 and 2 at 3.60 Å)", "O2": "2 B at 1.37 and 1.49 Å (116° apart) and 2 Fr at 3.14 and 3.36 Å", "O3 and O4": "1 B at 1.39 to 1.46 Å, 1 Ge at 1.74 to 1.76 Å (B–O–Ge 125 to 130°) and 2 Fr at 3.11 to 3.59 Å", "O5": "2 B at 1.36 and 1.52 Å (118° apart) and 3 Fr (1 at 3.26, 1 at 3.45 and 1 at 3.87 Å)"}, "shortest_distances_of_other_pairs_Å": {"Fr–B": 3.56}, "lowest_mixture_of_other_formulas": [{"formula": "FrGeB3O7", "space_group": "Pna2_1", "share_of_atoms": 0.5, "formation_energy_eV_per_atom": -2.387, "structure_is_by_analogy": true}, {"formula": "FrB3O5", "space_group": "P2_12_12_1", "share_of_atoms": 0.375, "formation_energy_eV_per_atom": -2.575, "structure_is_by_analogy": true}, {"formula": "Fr2GeO3", "space_group": "P2_1/c", "share_of_atoms": 0.125, "formation_energy_eV_per_atom": -1.827, "structure_is_by_analogy": true}], "energy_above_that_mixture_meV_per_atom": -29}, "structure": {"cell": {"a": 9.575, "b": 10.052, "c": 6.835, "beta": 133.55}, "sites": [["Fr", "2a", 0, 0, 0], ["Fr", "2b", 0, 0.2716, 0.5], ["Ge", "2a", 0, 0.5145, 0], ["B", "4c", 0.0587, 0.6744, 0.393], ["B", "4c", 0.218, 0.8131, 0.7973], ["O", "2b", 0, 0.5931, 0.5], ["O", "4c", 0.1064, 0.7583, 0.8333], ["O", "4c", 0.1372, 0.5993, 0.3042], ["O", "4c", 0.1642, 0.4157, 0.0257], ["O", "4c", 0.2165, 0.7702, 0.6074]], "relaxed_in": "r²SCAN", "before_relaxation": {"source": "a guess, made by putting other elements into another crystal's structure, with its cell estimated from like compounds, by learned potentials and a fit to DFT's volumes", "space_group": "C2", "cell": {"a": 9.556, "b": 10.14, "c": 6.826, "beta": 133.34}, "sites": [["Fr", "2a", 0, 0, 0], ["Fr", "2b", 0, 0.2725, 0.5], ["Ge", "2a", 0, 0.5117, 0], ["B", "4c", 0.0645, 0.6714, 0.3987], ["B", "4c", 0.2186, 0.8103, 0.8015], ["O", "2b", 0, 0.59, 0.5], ["O", "4c", 0.0977, 0.7589, 0.8262], ["O", "4c", 0.1433, 0.5965, 0.3077], ["O", "4c", 0.1632, 0.4129, 0.0187], ["O", "4c", 0.227, 0.7632, 0.6211]]}}, "notes_on_the_results": {"notes": ["DFT reaches this structure both by itself and after a learned potential has taken the relaxation's first steps. No distortion of lower symmetry was looked for, except any that an order of spins or orbitals brings, so the crystal may be unstable against one.", "Through its 4 O, Ge shares corners with 4 B. Through its 4 O, B1 shares corners with 1 Ge and 3 B (B–O–B 111 to 118°). Through its 3 O, B2 shares corners with 1 Ge and 2 B (B–O–B 116 to 118°). That count leaves out Fr.", "The formation energy is relative to bcc Fr (a calculated form, as the solid has never been made), diamond Ge, α-rhombohedral B and O₂ molecules.", "The relaxed crystal is itself among the listed phases, one built by analogy with a form of Cs₂GeB₄O₉.", "No moments survive from a start with parallel spins.", "The band gap is direct, at Γ."]}, "run_times": {"relaxation_and_ground_state": ["The learned potential PET-MAD, first guess at the structure, which DFT may not use (16 atoms): 13 s on 4 vCPUs (AMD EPYC).", "r²SCAN single point, 3 runs (16 atoms): from 23 s (3×3×3 k-mesh) to 2.5 min (48 k-points, spin-polarised) on 4 vCPUs (Intel Xeon), summing to 4.9 min.", "r²SCAN single point (16 atoms, 180 k-points): 31 s on 16 vCPUs (Intel Xeon).", "r²SCAN relaxation (16 atoms, 48 k-points, 9 steps): 34 s on 16 vCPUs (AMD EPYC).", "r²SCAN relaxation (16 atoms, 3×3×3 k-mesh, 6 steps): 1.8 min on 4 vCPUs (Intel Xeon).", "r²SCAN single point with band energies (16 atoms, 48 k-points, bands at 68 k-points): 25 s on 16 vCPUs (Intel Xeon).", "r²SCAN single point with band energies (16 atoms, 48 k-points, bands at 12 k-points): 47 s on 4 vCPUs (Intel Xeon).", "r²SCAN+SOC single point with band energies (16 atoms, 3×3×3 k-mesh, bands at 10 k-points): 33 s on 16 vCPUs (AMD EPYC).", "Together these used 64 vCPU-minutes."]}}